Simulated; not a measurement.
{"property": "how strain changes a point defect's energies", "host": "zinc-blende GaAs", "formula": "GaAs", "defect": "an interstitial As", "symbol": "As_i", "method": "Plane-wave PAW DFT, in a supercell of 256 sites with one k-point away from Γ, Gaussian smearing of 0.01 eV and no symmetry, at 0 K and without vibrations, dispersion or spin–orbit coupling. Each charge starts from its own lowest site, structure and spin, which a search of many sites, rebonded shapes and random moves had found in r²SCAN and HSE06, without strain. Other low shapes or spins were tried again here, and any that came lower was taken. HSE06 relaxed the atoms to 0.005 eV/Å without strain, and to 0.01 at each strain of the series. DD-r²SCAN and r²SCAN each moved the atoms again, without strain. Each method has its own lattice and elastic constants, and its cutoff's middle is 390 eV in HSE06, 450 eV in DD-r²SCAN and 450 eV in r²SCAN. DD-r²SCAN is a dielectric-dependent global hybrid on r²SCAN, whose 8.6% of exact exchange is the inverse of r²SCAN's optical permittivity. G₀W₀ gives only the slope of the host's gap, on r²SCAN's orbitals and lattice and among 6×6×6 k-points, and warned that its gap or screening isn't converged. Each relaxed cell was searched for lower electronic states, with an open shell's net spin held. A strained one starts from the unstrained structure and magnetic order, so another form may come lower under strain. Dipoles come from the stress less the perfect supercell's, averaged over the defect's own symmetry. Charged formation energies have Kumagai and Oba's correction, with r²SCAN's static permittivity and its slope in the strain. Their dipoles take the band edge's own slope, in place of the program's estimated offset.", "known_error": "Against measurements, and as a share of their mean size, HSE06 missed the volumes of 12 dopants in Si, Ge, GaAs and diamond by 20% on average, the pressure shifts of 16 levels in Si, Ge, GaAs and InP by 19%, and the traceless dipoles of 6 defects in Si and diamond by 26%, with every clear sign right. Most of those levels' shifts are largely the band's own. No other host was checked, and so no oxide or nitride.", "definitions": "Strain and stress are positive in tension. The conventional cell's a lies along x and its b in the plane of x and y, and tensors are listed as xx, yy, zz, yz, xz and xy. The elastic dipole is minus the formation energy's slope in the strain, with the atoms' chemical potentials fixed. The relaxation volume is that energy's slope in the pressure, where 1 Å³ is 6.24 meV/GPa. It's the crystal's change of volume at a fixed number of sites. An atom's listed neighbours are only its nearest, and may leave out bonds that are over about a tenth longer. A charged defect's values depend on where its electrons go, and have the Fermi level tied to the valence band's top unless they name the conduction band. Where a strain splits either edge, dipoles and slopes take its mean, while the series takes the highest valence state and the lowest conduction one. Under biaxial strain the crystal is a film on the named plane with a free face, and under uniaxial stress a bar along the named direction with free sides, both by linear elasticity. Slopes are for the printed orientation under each equivalent plane or direction. The series takes at each sign the one that lowers the energy most, as if the defect could turn. Each charge is oriented and turned by itself, so the difference of two charges' printed slopes needn't be a level's.", "notes": [], "host_crystal": {"space_group": "F-43m", "a_b_c_Å": {"HSE06": [5.684, 5.684, 5.684], "DD-r²SCAN": [5.658, 5.658, 5.658], "r²SCAN": [5.668, 5.668, 5.668]}, "volume_per_atom_Å3": {"HSE06": 22.95, "DD-r²SCAN": 22.64, "r²SCAN": 22.76}, "bulk_modulus_GPa": {"HSE06": 72, "DD-r²SCAN": 75, "r²SCAN": 72}, "elastic_constants_in_HSE06_GPa": {"C11": 117, "C12": 50, "C44": 60}, "band_gap_eV": {"HSE06": 1.28, "DD-r²SCAN": 1.4, "r²SCAN": 0.96}, "gap_under_pressure_meV_per_GPa": {"HSE06": 117.0, "DD-r²SCAN": 113.9, "r²SCAN": 110.7, "G₀W₀": 123.9}, "dipole_to_add_per_unit_charge_for_the_conduction_band_in_HSE06_eV": [8.4, 8.4, 8.4, 0.0, 0.0, 0.0]}, "states": [{"charge": 1, "net_spin_μB": 0, "structure_in_HSE06": {"point_group_within_0.04_Å": "m", "in_words": "One As lies between the sites, with 1 Ga at 2.32 Å and 2 As at 2.43 Å. One Ga has 3 As at 2.32 to 2.38 Å, and lies 0.99 Å from a site of Ga, which in the perfect crystal has 4 neighbours at a mean 2.46 Å. The host's other largest moves are As by 0.53 Å, As by 0.36 Å and As by 0.36 Å.", "nearest_atoms_Å": ["As 1.08 0.29 0.29", "Ga -1.08 -0.29 -0.29", "As -1.75 -1.88 -1.88", "As -1.98 1.27 1.27", "As 1.65 1.17 -1.90", "As 1.65 -1.90 1.17"]}, "Bader_charges_and_volumes_in_HSE06": "As -0.25 e and 23.2 Å³; Ga +0.72 e and 18.3 Å³; the perfect host's As -0.82 e and 29.4 Å³; the perfect host's Ga +0.82 e and 16.5 Å³", "elastic_dipole_eV": {"HSE06": [21.1, 9.9, 9.9, 0.6, -0.8, -0.8], "DD-r²SCAN": [22.0, 10.5, 10.5, 0.6, -0.8, -0.8], "r²SCAN": [21.6, 10.4, 10.4, 0.5, -0.8, -0.8]}, "relaxation_volume_Å3": {"HSE06": 30.3, "DD-r²SCAN": 30.6, "r²SCAN": 31.3}, "relaxation_volume_with_the_Fermi_level_at_the_conduction_band_Å3": {"HSE06": 49.0, "DD-r²SCAN": 48.9, "r²SCAN": 49.0}, "slopes_of_the_formation_energy": {"meV_per_%_of_biaxial_strain": {"(0 0 1), (0 1 0)": {"HSE06": -226, "DD-r²SCAN": -236, "r²SCAN": -231}, "(1 0 0)": {"HSE06": -18, "DD-r²SCAN": -21, "r²SCAN": -23}}, "meV_per_%_of_strain_under_uniaxial_stress": {"[1 1 0], [1 0 1]": {"HSE06": -103, "DD-r²SCAN": -108, "r²SCAN": -106}, "[1 -1 0], [1 0 -1]": {"HSE06": -119, "DD-r²SCAN": -124, "r²SCAN": -121}, "[0 1 1]": {"HSE06": -15, "DD-r²SCAN": -16, "r²SCAN": -17}, "[0 1 -1]": {"HSE06": -3, "DD-r²SCAN": -4, "r²SCAN": -6}}}}, {"charge": 0, "net_spin_μB": 1, "structure_in_HSE06": {"point_group_within_0.04_Å": "m", "in_words": "One As lies between the sites, with 1 As at 2.38 Å, 1 Ga at 2.39 Å and 2 Ga at 2.58 Å. One As lies between the sites, with 1 Ga at 2.36 Å, 1 As at 2.38 Å and 2 Ga at 2.76 Å. A site of As, which in the perfect crystal has 4 neighbours at a mean 2.46 Å, is empty, with 4 Ga at 2.64 to 2.85 Å from its middle. The host's other largest moves are Ga by 0.38 Å. The largest moments, in μB, are 0.38 on As and 0.19 on As.", "nearest_atoms_Å": ["As 0.19 -0.81 0.81", "As 0.14 0.87 -0.87", "Ga -1.99 1.57 -1.57", "Ga -1.91 -1.63 1.63", "Ga 1.23 1.41 1.61", "Ga 1.23 -1.61 -1.41"]}, "Bader_charges_and_volumes_in_HSE06": "As -0.57 e and 25.8 Å³; As -0.42 e and 25.1 Å³", "elastic_dipole_eV": {"HSE06": [13.0, 11.3, 11.3, -4.9, 1.8, -1.8], "DD-r²SCAN": [13.8, 12.0, 12.0, -5.6, 2.0, -2.0], "r²SCAN": [13.5, 11.6, 11.6, -5.2, 0.0, 0.0]}, "relaxation_volume_Å3": {"HSE06": 26.4, "DD-r²SCAN": 27.0, "r²SCAN": 27.0}, "slopes_of_the_formation_energy": {"meV_per_%_of_biaxial_strain": {"(0 0 1), (0 1 0)": {"HSE06": -147, "DD-r²SCAN": -155, "r²SCAN": -152}, "(1 0 0)": {"HSE06": -116, "DD-r²SCAN": -123, "r²SCAN": -116}}, "meV_per_%_of_strain_under_uniaxial_stress": {"[1 1 0], [1 0 -1]": {"HSE06": -54, "DD-r²SCAN": -56, "r²SCAN": -75}, "[1 -1 0], [1 0 1]": {"HSE06": -90, "DD-r²SCAN": -97, "r²SCAN": -75}, "[0 1 1]": {"HSE06": -6, "DD-r²SCAN": -4, "r²SCAN": -4}, "[0 1 -1]": {"HSE06": -107, "DD-r²SCAN": -117, "r²SCAN": -110}}}}, {"charge": -1, "net_spin_μB": 0, "structure_in_HSE06": {"point_group_within_0.04_Å": "2", "in_words": "One As lies between the sites, with 2 Ga at 2.35 to 2.40 Å and 1 As at 2.38 Å. A second has the same distances. A site of As, which in the perfect crystal has 4 neighbours at a mean 2.46 Å, is empty, with 4 Ga at 2.71 Å from its middle. The host's other largest moves are Ga by 0.34 Å and Ga by 0.34 Å.", "nearest_atoms_Å": ["As -0.62 -0.17 -1.01", "As 0.62 -0.18 1.01", "Ga -1.48 1.92 -1.64", "Ga 1.48 1.92 1.64", "Ga 1.45 -1.13 -1.75", "Ga -1.45 -1.13 1.75"]}, "Bader_charges_and_volumes_in_HSE06": "As -0.58 e and 25.6 Å³; As -0.58 e and 25.6 Å³", "elastic_dipole_eV": {"HSE06": [8.5, 11.9, 16.8, 0.0, 0.9, 0.0], "DD-r²SCAN": [9.2, 12.7, 18.0, 0.0, 1.1, 0.0], "r²SCAN": [9.0, 12.4, 17.5, 0.0, 1.0, 0.0]}, "relaxation_volume_Å3": {"HSE06": 27.6, "DD-r²SCAN": 28.4, "r²SCAN": 28.7}, "relaxation_volume_with_the_Fermi_level_at_the_conduction_band_Å3": {"HSE06": 8.8, "DD-r²SCAN": 10.2, "r²SCAN": 11.0}, "slopes_of_the_formation_energy": {"meV_per_%_of_biaxial_strain": {"(0 0 1)": {"HSE06": -61, "DD-r²SCAN": -65, "r²SCAN": -64}, "(0 1 0)": {"HSE06": -151, "DD-r²SCAN": -164, "r²SCAN": -159}, "(1 0 0)": {"HSE06": -216, "DD-r²SCAN": -228, "r²SCAN": -223}}, "meV_per_%_of_strain_under_uniaxial_stress": {"[1 1 0], [1 -1 0]": {"HSE06": -30, "DD-r²SCAN": -32, "r²SCAN": -32}, "[1 0 -1]": {"HSE06": -65, "DD-r²SCAN": -69, "r²SCAN": -68}, "[0 1 1], [0 1 -1]": {"HSE06": -106, "DD-r²SCAN": -112, "r²SCAN": -109}, "[1 0 1]": {"HSE06": -83, "DD-r²SCAN": -92, "r²SCAN": -89}}}}], "levels": [{"transition": "(+1/0)", "above_the_valence_band_eV": {"HSE06": 0.92, "DD-r²SCAN": 0.88, "r²SCAN": 0.68}, "growth_of_its_distance_from_the_valence_band_meV_per_GPa": {"HSE06": -24, "DD-r²SCAN": -23, "r²SCAN": -26}, "growth_of_its_distance_from_the_conduction_band_meV_per_GPa": {"HSE06": 141, "DD-r²SCAN": 137, "r²SCAN": 137}}, {"transition": "(0/-1)", "above_the_valence_band_eV": {"HSE06": 0.91, "DD-r²SCAN": 0.91, "r²SCAN": 0.7}, "growth_of_its_distance_from_the_valence_band_meV_per_GPa": {"HSE06": 8, "DD-r²SCAN": 9, "r²SCAN": 11}, "growth_of_its_distance_from_the_conduction_band_meV_per_GPa": {"HSE06": 109, "DD-r²SCAN": 105, "r²SCAN": 100}}], "agreement_of_the_methods": "Each of the defect's volumes and slopes has 3 methods. Of the 26 that aren't close to zero, they agree on every sign, and their range is a median 6% of the largest size. They agree on the order of the charges' volumes.", "series_in_HSE06": {"hydrostatic_pressure": {"volume_change_%": [-1.5, 0.0, 1.5], "pressure_GPa": [1.12, 0.0, -1.04], "band_gap_eV": [1.413, 1.285, 1.158], "charge_+1": {"change_in_formation_energy_meV": [206, 0, -200], "the_same_at_the_conduction_band_meV": [335, 0, -327], "mean_distance_from_As_to_its_1_nearest_Ga_Å": [2.312, 2.317, 2.321]}, "charge_0": {"change_in_formation_energy_meV": [180, 0, -175], "mean_distance_from_As_to_its_1_nearest_As_Å": [2.379, 2.376, 2.375], "mean_distance_from_As_to_its_1_nearest_Ga_Å": [2.357, 2.356, 2.358]}, "charge_-1": {"change_in_formation_energy_meV": [188, 0, -185], "mean_distance_from_As_to_its_2_nearest_Ga_Å": [2.366, 2.372, 2.379]}, "(+1/0)_above_the_valence_band_eV": [0.895, 0.921, 0.946], "(0/-1)_above_the_valence_band_eV": [0.916, 0.908, 0.898], "notes": ["At 0 and +1.5%, the two levels of the charge 0 are in reverse order, so it isn't stable at any Fermi level there."]}, "biaxial_strain_on_(0 0 1)_unless_another_is_named": {"strain_%": [-2.0, -1.0, 0.0, 1.0, 2.0], "stress_GPa": [-2.67, -1.29, 0.0, 1.2, 2.32], "volume_change_per_unit_strain": 1.15, "band_gap_eV": [1.392, 1.342, 1.285, 1.114, 0.947], "rise_of_the_valence_top_beyond_its_mean_slope_meV": [82, 39, 0, 72, 141], "what_spin–orbit_coupling_would_add_to_that_rise_meV": [1, 1, 0, -29, -48], "charge_+1": {"plane": ["(1 0 0)", "(1 0 0)", null, "(0 0 1)", "(0 0 1)"], "change_in_formation_energy_meV": [111, 55, 0, -154, -311], "the_same_at_the_conduction_band_meV": [218, 112, 0, -325, -649], "mean_distance_from_As_to_its_1_nearest_Ga_Å": [2.316, 2.317, 2.317, 2.322, 2.326]}, "charge_0": {"plane": ["(1 0 0)", "(1 0 0)", null, "(0 0 1)", "(0 0 1)"], "change_in_formation_energy_meV": [228, 114, 0, -162, -351], "mean_distance_from_As_to_its_1_nearest_As_Å": [2.379, 2.381, 2.376, 2.366, 2.338], "mean_distance_from_As_to_its_1_nearest_Ga_Å": [2.37, 2.371, 2.356, 2.381, 2.385]}, "charge_-1": {"plane": ["(0 0 1)", "(0 0 1)", null, "(1 0 0)", "(1 0 0)"], "change_in_formation_energy_meV": [10, 15, 0, -290, -579], "mean_distance_from_As_to_its_2_nearest_Ga_Å": [2.353, 2.362, 2.372, 2.376, 2.381]}, "(+1/0)_above_the_valence_band_eV": [1.039, 0.981, 0.921, 0.914, 0.882], "(0/-1)_above_the_valence_band_eV": [0.69, 0.808, 0.908, 0.78, 0.68], "notes": ["At -2%, -1%, 0, +1% and +2%, the two levels of the charge 0 are in reverse order, so it isn't stable at any Fermi level there."]}, "uniaxial_stress_along_[1 1 0]_unless_another_is_named": {"strain_%": [-1.0, 0.0, 1.0], "stress_GPa": [-1.25, 0.0, 1.19], "volume_change_per_unit_strain": 0.56, "band_gap_eV": [1.27, 1.285, 1.2], "rise_of_the_valence_top_beyond_its_mean_slope_meV": [59, 0, 34], "what_spin–orbit_coupling_would_add_to_that_rise_meV": [-24, 0, -7], "charge_+1": {"direction": ["[0 1 -1]", null, "[1 -1 0]"], "change_in_formation_energy_meV": [60, 0, -89], "the_same_at_the_conduction_band_meV": [45, 0, -174], "mean_distance_from_As_to_its_1_nearest_Ga_Å": [2.317, 2.317, 2.318]}, "charge_0": {"direction": ["[0 1 1]", null, "[0 1 -1]"], "change_in_formation_energy_meV": [4, 0, -108], "mean_distance_from_As_to_its_1_nearest_As_Å": [2.373, 2.376, 2.369], "mean_distance_from_As_to_its_1_nearest_Ga_Å": [2.354, 2.356, 2.346]}, "charge_-1": {"direction": ["[1 1 0]", null, "[0 1 1]"], "change_in_formation_energy_meV": [-34, 0, -142], "mean_distance_from_As_to_its_2_nearest_Ga_Å": [2.368, 2.372, 2.375]}, "(+1/0)_above_the_valence_band_eV": [0.866, 0.921, 0.903], "(0/-1)_above_the_valence_band_eV": [0.87, 0.908, 0.874], "notes": ["At 0 and +1%, the two levels of the charge 0 are in reverse order, so it isn't stable at any Fermi level there."]}}, "run_times": ["r²SCAN relaxation and search for lower states of the perfect supercell, in the DFT code (256 atoms): 281 s on 32 vCPUs (AMD EPYC).", "r²SCAN relaxation, in the DFT code, 2 runs (257 atoms): 406 to 452 s each on 16 vCPUs (AMD EPYC).", "HSE06 relaxation and search for lower states of the perfect supercell, in the DFT code (256 atoms): 90 s on one H200.", "HSE06 relaxation and search for lower states, in the DFT code, 3 runs (257 atoms): 96 to 117 s each on one H200.", "HSE06 relaxations and searches for lower states under strain of the perfect supercell, in the DFT code, 7 runs (256 atoms): 166 to 311 s each on one H200.", "HSE06 relaxations and searches for lower states under strain, in the DFT code, 3 runs (257 atoms): 695 to 809 s each on one H200.", "DD-r²SCAN relaxation and search for lower states of the perfect supercell, in the DFT code (256 atoms): 122 s on one H200.", "DD-r²SCAN relaxation and search for lower states, in the DFT code, 2 runs (257 atoms): 125 to 134 s each on one H200.", "DD-r²SCAN relaxation and search for lower states, in the DFT code (257 atoms): 135 s on one H100.", "r²SCAN relaxation and search for lower states, in the DFT code, 3 runs (257 atoms): 453 to 956 s each on 32 vCPUs (AMD EPYC)."]}